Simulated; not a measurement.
{"reaction": "IrCl(CO)3 + Si2Cl6 → Ir(SiCl3)(CO)3 + SiCl4", "what": "Silylation in the gas: Cl on Ir changes places with SiCl3 on the Si of Si2Cl6.", "about": "One reaction of two uncharged molecules in the gas. The first is a precursor for atomic layer or chemical vapour deposition, a fragment of one or the product of its earlier exchanges, and the other a co-reactant, etchant, by-product or radical that it may meet. Such reactions run where doses overlap, and are only analogues of those on a surface. The reaction was listed by rule, so the same pair may react faster in another way, and its molecules may never have been made. Each is taken as a monomer, though some, such as BH3 and many of Al's, dimerise. Formulas show which atoms are joined, and no multiple bonds.", "method": {"program": "PySCF 2.15.1, in Gaussian basis sets with density fitting. Elements beyond Kr have scalar-relativistic core potentials, and lighter ones no relativity.", "search": "The learned potential OrbMol-v2 searched each molecule's shapes, conformers and spins. It sought the path from random guesses with the bonds half made, and by drawing the free molecules together, and followed each saddle down on both sides. Isomers of one complex are taken to interconvert freely.", "structures": "The lowest few forms of each molecule and the lowest path's saddles were relaxed in ωB97X-D3(BJ), in def2-TZVP with def2-SVP on C and H. So were that path's intermediates, and the reactants' complex and the deepest one where the potential binds them by over 34 kJ/mol, in one whole spin. That functional also gave the harmonic vibrations (by finite differences), the dipoles, the Mayer bond orders and the Hirshfeld charges, whose free atoms are spherical, spin-restricted Hartree–Fock ones.", "energies": "Single points on those structures in def2-TZVPD, with no counterpoise correction. ωB97M-V is the main method, and each molecule has the spin that is lowest in it. Open shells are unrestricted, and so is a singlet saddle, pair's complex or molecule with a partly filled d shell, where ωB97X-D3(BJ) finds that lower. Those states were tested for stability only in that functional, from which the others start. The d⁰ molecules of Cr, Ru and Os were tested too, unless a doubt says otherwise, but are taken as open shells only where all four functionals prefer that by 8 kJ/mol or more, since exact exchange favours it. Other singlet molecules are restricted and untested. r²SCAN has no exact exchange, and usually puts barriers too low. Spin–orbit coupling is left out, but for the levels of free O, OH and halogen atoms, which are from separate first-order PBE0 runs in our DFT code.", "CCSD(T)": "On restricted Hartree–Fock orbitals with a frozen core, in def2-TZVPP, plus MP2's change on going to def2-QZVPP. It isn't extrapolated to a complete basis. Transition metals' outer s and p shells, and the d shells of Ga to Br and In to I, are correlated in these valence bases with no counterpoise correction, which overbinds their saddles and complexes (by up to 26 kJ/mol, or 39%, in a few tests in MP2).", "thermal_terms": "Ideal gases at 1 bar, of rigid rotors with unscaled harmonic vibrations, each in one conformer. The entropy of modes under about 100 cm⁻¹ is damped by Grimme's formula. All the methods share these terms.", "rates": "Transition-state theory from the free reactants over each saddle, with Eckart's tunnelling. That is in series with their meeting, as hard spheres 5 Å across, and with the products' parting, by detailed balance with such a meeting (or for a single product, with its falling apart at kT/h). They're forward rates, in the limit of high pressure, with any complex in a steady state. An error of 10 kJ/mol changes one eightfold at 300 °C. The shared entropies' error can be tenfold too, and isn't in the spread."}, "known_errors": ["Against measurements on small molecules, ωB97M-V missed three of our five marks. Its reaction enthalpies are off by 7 kJ/mol on average (8%) in 27 cases with no transition metal, which passed, and by 20 (24%) in 14 with one, which missed. Its 16 rates of abstraction are off threefold on average, which passed. Its 12 other rates are off twentyfold, and their changes between like cases by 106%, which missed. The worst are its only two of transition metals: Ti(NMe2)4 with NH3 is ten million times too slow, for no known reason, and Fe(CO)4 with H2, which changes spin, 20,000 times too fast. Its 20 activation energies are off by 7 kJ/mol (42%), which missed. In that order CCSD(T), which lacks that Ti case, is off by 6%, 16%, elevenfold, eightfold and 21%. Four more cases have no calculated rate. Nearly all the rates are of silanes and germanes, and none is of Mo, W, Ru, Rh or Ir, nor of an exchange between centres, a silylation, an addition to an oxo or a transfer of O.", "In 47 random cases with a rate, most of them small, a separate search from other random starts gave one over ten times higher in 1 (2%), by 300,000 times, and over ten times lower in 2.", "DFT refines only the potential's lowest saddle for a stage, unless that fails. "], "molecules": {"IrCl(CO)3": {"spin": "singlet", "reacting_bonds": ["Ir–Cl 2.33 Å, order 0.75"], "charges_e": ["Ir -0.00"], "dipole_D": 2.78, "symmetry_number": 2}, "Si2Cl6": {"spin": "singlet", "reacting_bonds": ["Si–Si 2.31 Å, order 0.90"], "charges_e": ["Si +0.24"], "dipole_D": 0.0, "symmetry_number": 6}, "Ir(SiCl3)(CO)3": {"spin": "singlet", "reacting_bonds": ["Ir–Si 2.40 Å, order 0.79"], "charges_e": ["Ir -0.09"], "dipole_D": 4.03, "symmetry_number": 2}, "SiCl4": {"spin": "singlet", "reacting_bonds": ["Si–Cl 2.02 Å, order 1.25"], "charges_e": ["Si +0.34"], "dipole_D": 0.01, "symmetry_number": 12}}, "reaction_enthalpy_at_298_K_kJ_mol": {"ωB97M-V": -81.3, "PW6B95-D3(BJ)": -70.4, "PBE0-D3(BJ)": -67.8, "r²SCAN-D4": -67.4, "CCSD(T)": -75.1, "range": "13.9 kJ/mol, 19% of their mean size", "signs": "agree"}, "of_which_zero_point_kJ_mol": -0.3, "reaction_entropy_at_298_K_J_mol_K": -8.0, "ωB97M-V_reaction_free_energy_at_1_bar_kJ_mol": {"100 °C": -78.7, "200 °C": -78.5, "300 °C": -78.4, "400 °C": -78.3}, "paths": [{"whole_spin": "singlet", "tries": 128, "path": "The lowest found. A lower one may exist.", "stages": [{"saddle_between": "the reactants' complex and an intermediate that of the reacting bonds has only the old Ir–Cl and the new Ir–Si, by descents in DFT", "imaginary_mode_cm-1": "86i", "enthalpy_over_the_free_reactants_at_298_K_kJ_mol": {"ωB97M-V": 99.2, "PW6B95-D3(BJ)": 93.0, "PBE0-D3(BJ)": 95.6, "r²SCAN-D4": 99.7, "range": "6.7 kJ/mol, 7% of their mean size", "signs": "agree"}, "of_which_zero_point_kJ_mol": 2.5, "entropy_at_298_K_J_mol_K": -202.4, "parting": ["Ir–Cl 2.35 Å, order 0.75", "Si–Si 2.50 Å, order 0.81"], "forming": ["Ir–Si 2.49 Å, order 0.51", "Si–Cl 3.40 Å, order 0.03"], "charge_on_the_first_reactants_atoms_e": 0.26, "structure_Å": "Ir 0.00 0.00 0.00; C -0.01 -1.70 0.83; O -0.02 -2.76 1.22; C 1.93 0.22 0.17; O 3.05 0.36 0.21; C -1.86 -0.40 -0.56; O -2.88 -0.75 -0.89; Cl 0.34 1.45 -1.82; Cl -2.64 2.47 -0.73; Si -1.36 2.70 0.85; Cl -2.62 3.52 2.24; Cl 0.04 4.08 0.35; Si -0.35 0.92 2.29; Cl 0.25 2.54 3.44; Cl -2.08 0.09 3.01; Cl 1.13 -0.33 3.14"}, {"saddle_between": "an intermediate that of the reacting bonds has only the old Ir–Cl and the new Ir–Si and the products' complex, by descents on the potential, whose saddle is like this one", "imaginary_mode_cm-1": "129i", "enthalpy_over_the_free_reactants_at_298_K_kJ_mol": {"ωB97M-V": -28.6, "PW6B95-D3(BJ)": -13.6, "PBE0-D3(BJ)": -15.2, "r²SCAN-D4": -10.3, "range": "18.3 kJ/mol, 108% of their mean size", "signs": "agree"}, "of_which_zero_point_kJ_mol": 1.9, "entropy_at_298_K_J_mol_K": -204.1, "parting": ["Ir–Cl 2.52 Å, order 0.29", "Si–Si 4.07 Å, order 0.00"], "forming": ["Ir–Si 2.32 Å, order 0.84", "Si–Cl 2.12 Å, order 1.00"], "other_bonds_between_the_two": ["Ir–Si 2.92 Å, order 0.21", "C–Si 2.83 Å, order 0.14", "C–Si 2.97 Å, order 0.13"], "charge_on_the_first_reactants_atoms_e": 0.17, "structure_Å": "Ir 0.00 0.00 0.00; C 0.28 -1.00 1.71; O 0.50 -1.70 2.57; C 1.81 0.66 -0.14; O 2.89 1.01 -0.19; C -1.81 -0.63 -0.33; O -2.88 -0.98 -0.48; Cl -0.97 2.28 0.46; Cl 2.28 -2.62 -0.86; Si 0.73 -1.50 -1.61; Cl -0.69 -2.86 -2.21; Cl 1.46 -0.70 -3.35; Si -0.80 2.27 -1.65; Cl -1.83 1.07 -2.92; Cl -1.82 4.05 -1.92; Cl 1.06 2.73 -2.29"}], "lowest_complexes_found": [{"what": "an intermediate that of the reacting bonds has only the old Ir–Cl and the new Ir–Si", "enthalpy_over_the_free_reactants_at_298_K_kJ_mol": {"ωB97M-V": -133.9, "PW6B95-D3(BJ)": -105.8, "PBE0-D3(BJ)": -109.6, "r²SCAN-D4": -97.3, "range": "36.6 kJ/mol, 33% of their mean size", "signs": "agree"}, "entropy_at_298_K_J_mol_K": -194.7, "parting": ["Ir–Cl 2.43 Å, order 0.72", "Si–Si 3.43 Å, order 0.06"], "forming": ["Ir–Si 2.35 Å, order 0.75", "Si–Cl 3.42 Å, order 0.04"], "other_bonds_between_the_two": ["Ir–Si 2.40 Å, order 0.74", "Cl–Si 4.77 Å, order 0.13"], "charge_on_the_first_reactants_atoms_e": 0.22}]}], "rates": {"°C": [100, 200, 300, 400], "log10_rate_constant_cm3_per_molecule_and_s": {"ωB97M-V": [-30.9, -27.7, -25.6, -24.1], "PW6B95-D3(BJ)": [-30.0, -27.0, -25.1, -23.6], "PBE0-D3(BJ)": [-30.4, -27.3, -25.3, -23.8], "r²SCAN-D4": [-30.9, -27.8, -25.7, -24.2], "range": [0.9, 0.8, 0.6, 0.6]}, "ωB97M-V_log10_chance_per_collision": [-21.1, -18.0, -16.0, -14.5], "ωB97M-V_limited_at_300_°C_by": "a saddle", "ωB97M-V_tunnelling_factor_at_the_highest_saddle": [1.0, 1.0, 1.0, 1.0]}, "run_times": ["search over shapes, conformers and spins, with the learned potential OrbMol-v2, 4 runs (5 to 11 atoms): 10 to 39 s each on 4 vCPUs (AMD EPYC, Intel Xeon).", "ωB97X-D3(BJ) relaxations and vibrations, and single points in four functionals, in PySCF, 2 runs (8 to 11 atoms): 1,240 to 3,676 s each on 16 vCPUs (Intel Xeon).", "ωB97X-D3(BJ) relaxations and vibrations, and single points in four functionals, in PySCF, 2 runs (5 to 8 atoms): 105 to 576 s each on 8 vCPUs (AMD EPYC).", "search for a reaction's path, with the learned potential OrbMol-v2, 2 runs (16 atoms): 392 to 460 s each on 16 vCPUs (AMD EPYC).", "ωB97X-D3(BJ) saddle search and vibrations, and single points in four functionals, in PySCF, 2 runs (16 atoms): 3,853 to 15,456 s each on 32 vCPUs (AMD EPYC).", "ωB97X-D3(BJ) relaxation of a complex, its vibrations, and single points in four functionals, in PySCF (16 atoms): 7,103 s on 32 vCPUs (AMD EPYC).", "CCSD(T) in a triple-zeta basis, and MP2 in that and a quadruple-zeta one, in PySCF, 2 runs (8 atoms): 1,254 to 1,452 s each on 16 vCPUs (AMD EPYC).", "CCSD(T) in a triple-zeta basis, and MP2 in that and a quadruple-zeta one, in PySCF (11 atoms): 5,229 s on 32 vCPUs (AMD EPYC).", "CCSD(T) in a triple-zeta basis, and MP2 in that and a quadruple-zeta one, in PySCF (5 atoms): 164 s on 8 vCPUs (AMD EPYC)."]}